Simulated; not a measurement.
{"formula": "ThPaN3", "space_group": "Pnma", "property": "orbital make-up of the electronic states", "method": {"name": "r²SCAN, with Löwdin's projections of the states", "program": "our DFT code", "known_error": "In our tests on 61 crystals, our DFT code and VASP agreed within 0.05 eV on a centre and 1 point on a share nine times in ten, but another choice of orbitals often changes a share by 10 to 60% of itself, and typically moves a centre by 0.1 eV, or by 0.3 for an early metal's d and 0.7 for a metal's p."}, "notes": ["Our DFT code projects the states on free atoms' orbitals, made orthogonal by Löwdin's method, and our own script averages over energy, so counts and shares are approximate.", "A shell's centre is the mean energy of the middle 80% of its filled states, over all its element's atoms, and its marks are the means around their 10% and 90% points. Its count includes its share of the bonds, so a formally empty shell has one too.", "What a shell has below the lowest energy that is counted, as in the 2s bands of N, O and F, is left out, so its count can be short.", "Energies are from the valence-band top, and states are counted down to −12 eV. A shell may have gaps between its marks, so its centre is a mean and needn't be a level. Weight in a distant band can pull a mark far out, and the centre too.", "In reality the 5f states of Pa are much changed by spin–orbit coupling and by correlation, which are left out, so their figures are only a rough guide.", "The shares of the highest filled and the lowest empty state are means over any states that are degenerate with them. Those within 0.3 eV can differ, since a flatter band nearby can outweigh that state.", "In reality the 5f states of Th and Pa are much changed by spin–orbit coupling and by correlation, which are left out, so their figures are only a rough guide.", "The rest of the states lies in shells that aren't named, such as most elements' outer s, or in no orbital, as between the atoms. Most metals' empty p shells aren't projected on, so their neighbours' counts and shares take in part of that weight.", "The d shells of Th and Pa are wide enough to take in part of the neighbours' states, so their weight in the filled states can be too high.", "The f shell of Th is empty in the free atom, so its count is mixed in from other states, and its weight in the filled states depends much on the projection.", "r²SCAN puts the empty f levels of Th too low, so their share of the lowest empty states can be too high.", "These states are calculated without spin–orbit coupling, which would split Th 5f and Th 6d.", "The remaining notes are on the crystal's structure and ground state.", "Few compounds of Pa have been made, so a missing competing phase is likelier than usual.", "The gap in r²SCAN is typically 20 to 30% too narrow, by our tests.", "With spin–orbit coupling a gap in r²SCAN is usually too narrow, so it needn't be nearer the real one than the gap without."], "structure": {"cell": {"a": 6.088, "b": 8.726, "c": 5.944}, "sites": [["Th", "4c", 0.0434, 0.25, 0.4878], ["Pa", "4a", 0, 0, 0], ["N", "4c", 0.4378, 0.25, 0.6308], ["N", "8d", 0.192, 0.5707, 0.696]], "relaxed_in": "r²SCAN", "starting_structure": "a guess, made by putting other elements into another crystal's structure, and relaxing or resizing it with learned potentials"}, "values": {"filled_shells": {"Th 6d": {"electrons_per_atom": 1.7, "centre_eV": -2.66, "lower_mark_eV": -7.1, "upper_mark_eV": -1.1}, "Th 5f": {"electrons_per_atom": 0.6, "centre_eV": -1.74, "lower_mark_eV": -4.4, "upper_mark_eV": -0.6}, "Pa 6d": {"electrons_per_atom": 1.9, "centre_eV": -2.96, "lower_mark_eV": -5.7, "upper_mark_eV": -1.4}, "Pa 5f": {"electrons_per_atom": 1.6, "centre_eV": -1.57, "lower_mark_eV": -4.6, "upper_mark_eV": -0.5}, "N 2p": {"electrons_per_atom": 3.8, "centre_eV": -2.04, "lower_mark_eV": -3.6, "upper_mark_eV": -0.7}}, "shares_within_0.3_eV_of_the_valence_band_top_percent": {"N 2p": 71, "Pa 5f": 11, "Th 5f": 5, "Th 6d": 3, "Pa 6d": 2, "the rest": 8}, "shares_within_0.3_eV_of_the_conduction_band_bottom_percent": {"Pa 5f": 75, "Th 6d": 9, "Th 5f": 8, "Pa 6d": 4, "N 2p": 2, "the rest": 1}, "shares_of_the_highest_filled_state_percent": {"N 2p": 75, "Pa 5f": 8, "Th 5f": 6, "Th 6d": 3, "Pa 6d": 1, "the rest": 8}, "shares_of_the_lowest_empty_state_percent": {"Pa 5f": 78, "Th 6d": 12, "Pa 6d": 3, "Th 5f": 3, "N 2p": 2, "the rest": 3}}, "ground_state": {"method": "r²SCAN", "program": "our DFT code", "energy_above_hull_meV_per_atom": 0, "magnetic_order": "none"}, "run_times": {"this_property": ["Our DFT code, r²SCAN single point with density of states (20 atoms, 60 k-points, 630-point k-mesh for the density of states): 38 s on 16 vCPUs (Intel Xeon)."]}}